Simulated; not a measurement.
{"material": "P2/c Lu₂WO₆(100) on Pa-3 FeS₂(100)", "family": "junctions of semiconductors and insulators", "design": {"substrate": "FeS2", "film": "Lu2WO6", "fit": 1}, "method": "One abrupt interface between two stoichiometric slabs in vacuum, at 0 K, with the film strained to the substrate. Indices are on the axes of each space group's standard setting. Each crystal was relaxed beforehand in r²SCAN+rVV10 in VASP. The learned potential PET-MAD ranked its faces and endings, and with D3 chose the arrangement, and but for magnetic metals and some other magnets set the film's thinning and inner displacements and each slab's far face, which DFT holds as they are. r²SCAN+rVV10 in our DFT code (PAW, 480 eV, dipole correction) relaxed up to 6 Å on each side of the interface, and the same atoms of each slab alone, for up to three pairs of endings. The values are those of the pair with the highest work of separation less the cost of its two cuts, which is the potential's less what the bare slabs gain in DFT. Band edges are those of the unstrained bulk crystals in HSE06, plus any spin–orbit shift from r²SCAN in VASP, lined up by the atoms' potentials in each slab's middle, and followed to the interface along any field there.", "check_against_measurements": {"summary": "The valence offsets were compared with published measurements on 103 pairs, whatever face was measured, and the conduction offsets on 40, many of them derived from measured gaps. They were 0.91 and 0.93 eV off (root mean square). Half of the valence offsets were within 0.38 eV, but 19 missed by over 1 eV, and the worst by 3.9 eV. Sorted afterwards, those with a face that is said to be made neutral by a partly filled plane, or with a warning of a field, did no better than predicting no change, and those with a gap of over 6 eV were about 1.2 eV off. The work and the dipole are unchecked. About a fifth of the library was added after this comparison: most of its magnets, ordered alloys and semimetals, every crystal of over 24 atoms, and those with Pr, Nd or a noble gas.", "properties": {"valence offset": {"bar": "missed, with a mean error in a change of 0.92 eV, against a bar of 0.35 and 1.76 for predicting no change", "least_change_taken_as_resolved": "0.95 eV"}, "conduction offset": {"bar": "missed, with a mean error in a change of 0.70 eV, against a bar of 0.35 and 1.42 for predicting no change", "least_change_taken_as_resolved": "0.95 eV"}}}, "known_limit": "Where our DFT code holds a lanthanide's 4f shell in the core, it uses pslibrary's PAW files with an added f projector. That projector was set by agreement with VASP, so a repeat in VASP isn't wholly independent.", "warnings": ["The 4f electrons of Lu are held in the core, as for a trivalent atom, by pslibrary's PAW files with an added f projector that was set by agreement with VASP.", "Only those faces of Lu₂WO₆ that have small cells were tried, so it may have one of lower energy.", "Nothing tests how far the two crystals would react in time, or whether this interface could be grown. Other faces, endings or oxygen contents can give very different values."], "caution": "Some of these results are doubtful; see the notes after them.", "substrate": {"formula": "FeS2", "space_group": "Pa-3", "lattice_lengths_A": [5.389, 5.389, 5.389], "face": "(100)", "cells_in_the_ending": 1, "outer_planes_before_relaxing": "S₂, Fe₂ at 0.6 Å, S₂ at 1.2 Å, S₂ at 2.7 Å", "on_the_relaxed_bare_face": "each element's outermost atom lies at a depth of 0.0 Å for S and 0.7 Å for Fe", "hse06_gap_eV": 2.24, "r2scan_rvv10_gap_without_spin_orbit_coupling_eV": 0.92, "spin_orbit_coupling_included": false, "bare_ionisation_energy_eV": 6.44, "bare_electron_affinity_eV": 4.21}, "film": {"formula": "Lu2WO6", "space_group": "P2/c", "lattice_lengths_A": [7.454, 5.209, 11.105], "face": "(100)", "cells_in_the_ending": 1, "outer_planes_before_relaxing": "LuO₂, O₂ at 1.1 Å, W₂O₂ at 1.7 Å, Lu₂O₂ at 2.2 Å (the cut goes through a plane of Lu₂O₄, and leaves it partly filled, with LuO₂)", "on_the_relaxed_bare_face": "each element's outermost atom lies at a depth of 0.0 Å for O, 0.6 Å for Lu and 1.4 Å for W", "note": "The lattice lengths are the unstrained crystal's, and the bare levels the strained film's.", "hse06_gap_eV": 4.74, "r2scan_rvv10_gap_without_spin_orbit_coupling_eV": 3.73, "spin_orbit_coupling_included": true, "bare_ionisation_energy_eV": 7.42, "bare_electron_affinity_eV": 2.68}, "fit": "1 cell of Lu₂WO₆(100) on 2 of FeS₂(100), with [010] along [010], in 58.1 Å² and 216 atoms; the film is strained by +3.5% and −2.9% in the plane and +0.1% along its normal", "values": {"valence_offset_eV": -1.65, "conduction_offset_eV": 0.85, "work_of_separation_J_per_m2": 0.99, "shortest_distance_across_A": 1.97, "interface_dipole_eV": -0.67, "alignment": "straddling (type I), with the lower conduction edge in FeS₂ and the higher valence edge in FeS₂"}, "standard_errors": {}, "definitions": {"valence_offset_eV": "The film's valence edge less the substrate's.", "conduction_offset_eV": "The film's conduction edge less the substrate's.", "work_of_separation_J_per_m2": "The energy to part the interface into two relaxed slabs, with the film still strained.", "shortest_distance_across_A": "The shortest distance between an atom of the substrate and one of the film.", "interface_dipole_eV": "How far joining raises the film's levels against the substrate's, from where a common vacuum level puts them."}, "search": ["the learned potential PET-MAD, with D3's dispersion, relaxed 32 placings of 2 pairs of endings, and has a work of separation of 0.92 J/m² for this one", "FeS₂ ends, before relaxing and in one cell of its face, in S₂, Fe₂ at 0.6 Å, S₂ at 1.2 Å, S₂ at 2.7 Å", "Lu₂WO₆ ends, before relaxing and in one cell of its face, in LuO₂, O₂ at 1.1 Å, W₂O₂ at 1.7 Å, Lu₂O₂ at 2.2 Å (the cut goes through a plane of Lu₂O₄, and leaves it partly filled, with LuO₂)"], "other_endings": ["in the same DFT with Lu₂WO₆ ending in another arrangement of the same planes, which ranks 0.34 J/m² behind: valence offset −1.16 eV, conduction offset +1.34 eV, dipole +0.07 eV and work of separation 0.71 J/m², with a bare ionisation energy of 7.67 eV for Lu₂WO₆ and O–Fe nearest across (its joined cell's furthest atom, of O, moved 1.47 Å; less sure, for a rearranged joined cell)"], "bonding": "shortest distance across 1.97 Å (O–Fe, the film's atom first); contacts within 1.17 times their covalent radii and 0.7 Å of both atoms' shortest: O–Fe 3.4 per nm² at 1.97–2.05 Å, Lu–S 5.2 per nm² at 2.93–3.00 Å, Lu–Fe 1.7 per nm² at 2.99 Å", "structure": {"cell_A": [[5.389, 0.0, 0.0], [0.0, 10.778, 0.0], [0.0, 0.0, 60.48]], "symbols": "S S Fe Fe S S S S Fe Fe S S S S Fe Fe S S S S Fe Fe S S S S Fe Fe S S S S Fe Fe S S S S Fe Fe S S S S Fe Fe S S S S Fe Fe S S S S Fe Fe S S S S Fe Fe S S S S Fe Fe S S S S Fe Fe S S S S Fe Fe S S S S Fe Fe S S S S Fe Fe S S S S Fe Fe S S S S Fe Fe S S O O Lu O O O O W W O O Lu Lu O O O O Lu Lu O O O O Lu Lu O O W W O O O O O O Lu Lu O O O O O O W W O O Lu Lu O O O O Lu Lu O O O O Lu Lu O O W W O O O O O O Lu Lu O O O O O O W W O O Lu Lu O O O O Lu Lu O O O O Lu Lu O O W W O O O O Lu O O", "substrate_atoms": 108, "positions_from_the_learned_potential_A": [[3.34, 4.75, 7.2], [4.74, 2.06, 7.19], [5.34, 0.07, 7.91], [2.74, 2.76, 7.91], [2.06, 0.66, 8.33], [0.63, 3.36, 8.33], [3.32, 3.32, 9.87], [4.77, 0.63, 9.86], [5.38, 2.69, 10.48], [2.7, 10.77, 10.48], [2.07, 2.06, 11.09], [0.63, 4.76, 11.09], [3.31, 4.77, 12.54], [4.77, 2.08, 12.54], [0.0, 0.0, 13.16], [2.69, 2.69, 13.16], [2.08, 0.62, 13.77], [0.62, 3.31, 13.77], [3.31, 3.31, 15.23], [4.77, 0.62, 15.23], [0.0, 2.69, 15.85], [2.69, 0.0, 15.85], [2.08, 2.08, 16.47], [0.62, 4.77, 16.47], [3.31, 4.77, 17.93], [4.77, 2.08, 17.93], [0.0, 0.0, 18.54], [2.69, 2.69, 18.54], [2.08, 0.62, 19.16], [0.62, 3.31, 19.16], [3.31, 3.31, 20.62], [4.77, 0.62, 20.62], [0.0, 2.69, 21.24], [2.69, 0.0, 21.24], [2.08, 2.08, 21.86], [0.62, 4.77, 21.86], [3.31, 4.77, 23.32], [4.77, 2.08, 23.32], [0.0, 0.0, 23.93], [2.69, 2.69, 23.93], [2.08, 0.62, 24.55], [0.62, 3.31, 24.55], [3.31, 3.32, 25.99], [4.76, 0.62, 26.01], [5.38, 2.69, 26.62], [2.68, 0.01, 26.61], [2.06, 2.07, 27.22], [0.61, 4.77, 27.26], [3.35, 4.72, 28.73], [4.72, 2.05, 28.71], [5.35, 10.74, 29.3], [2.61, 2.63, 29.17], [2.02, 0.65, 29.87], [0.61, 3.25, 29.9], [3.34, 10.14, 7.2], [4.74, 7.45, 7.19], [5.34, 5.45, 7.91], [2.74, 8.15, 7.91], [2.06, 6.05, 8.33], [0.63, 8.75, 8.33], [3.32, 8.71, 9.87], [4.77, 6.02, 9.86], [5.38, 8.08, 10.48], [2.7, 5.38, 10.48], [2.07, 7.45, 11.09], [0.63, 10.15, 11.09], [3.31, 10.16, 12.54], [4.77, 7.46, 12.54], [0.0, 5.39, 13.16], [2.69, 8.08, 13.16], [2.08, 6.01, 13.77], [0.62, 8.7, 13.77], [3.31, 8.7, 15.23], [4.77, 6.01, 15.23], [0.0, 8.08, 15.85], [2.69, 5.39, 15.85], [2.08, 7.46, 16.47], [0.62, 10.16, 16.47], [3.31, 10.16, 17.93], [4.77, 7.46, 17.93], [0.0, 5.39, 18.54], [2.69, 8.08, 18.54], [2.08, 6.01, 19.16], [0.62, 8.7, 19.16], [3.31, 8.7, 20.62], [4.77, 6.01, 20.62], [0.0, 8.08, 21.24], [2.69, 5.39, 21.24], [2.08, 7.46, 21.86], [0.62, 10.16, 21.86], [3.31, 10.16, 23.32], [4.77, 7.46, 23.32], [0.0, 5.39, 23.93], [2.69, 8.08, 23.93], [2.08, 6.01, 24.55], [0.62, 8.7, 24.55], [3.31, 8.71, 25.99], [4.77, 6.01, 26.01], [0.01, 8.08, 26.62], [2.7, 5.4, 26.61], [2.06, 7.45, 27.19], [0.6, 10.17, 27.26], [3.25, 10.14, 28.73], [4.73, 7.45, 28.73], [0.07, 5.33, 29.31], [2.63, 8.06, 29.13], [2.15, 6.06, 29.81], [0.63, 8.71, 29.92], [4.94, 8.44, 53.2], [0.51, 3.24, 53.29], [1.01, 6.9, 52.62], [1.98, 5.1, 52.2], [3.2, 10.34, 52.38], [2.72, 7.63, 51.74], [2.63, 2.27, 51.6], [1.13, 3.37, 51.7], [4.08, 9.0, 51.69], [0.19, 1.85, 50.93], [5.26, 7.14, 50.94], [1.75, 0.4, 50.89], [3.54, 5.65, 50.75], [0.13, 9.68, 50.74], [5.14, 4.28, 50.72], [2.45, 4.08, 49.77], [2.91, 9.42, 49.92], [1.18, 8.06, 49.34], [4.05, 2.61, 49.55], [2.78, 6.6, 49.0], [2.41, 1.13, 49.0], [5.16, 0.89, 48.4], [0.01, 6.32, 48.36], [3.56, 10.28, 47.94], [1.61, 4.83, 47.97], [5.1, 8.71, 47.89], [0.05, 3.28, 47.92], [3.97, 7.06, 47.42], [1.17, 1.67, 47.42], [2.66, 2.9, 47.29], [2.48, 8.29, 47.29], [3.38, 5.45, 46.75], [1.76, 0.06, 46.75], [4.53, 10.45, 45.9], [0.61, 5.06, 45.9], [0.85, 8.95, 45.8], [4.29, 3.56, 45.8], [0.61, 2.07, 45.71], [4.53, 7.45, 45.71], [1.76, 7.07, 44.85], [3.38, 1.68, 44.85], [2.48, 9.61, 44.31], [2.66, 4.22, 44.31], [1.17, 5.45, 44.18], [3.97, 0.07, 44.18], [0.07, 3.82, 43.72], [5.07, 9.21, 43.72], [1.59, 2.24, 43.69], [3.55, 7.63, 43.69], [0.06, 0.78, 43.25], [5.09, 6.16, 43.25], [2.33, 5.95, 42.6], [2.81, 0.56, 42.6], [1.16, 9.88, 42.2], [3.98, 4.49, 42.2], [2.81, 8.43, 41.79], [2.33, 3.04, 41.79], [5.08, 2.82, 41.15], [0.06, 8.21, 41.14], [3.55, 1.35, 40.71], [1.59, 6.74, 40.71], [5.08, 10.56, 40.67], [0.06, 5.17, 40.67], [3.97, 8.92, 40.21], [1.17, 3.53, 40.21], [2.66, 4.77, 40.09], [2.48, 10.16, 40.08], [3.38, 7.31, 39.54], [1.76, 1.92, 39.54], [4.53, 1.53, 38.69], [0.61, 6.92, 38.69], [0.85, 0.03, 38.6], [4.29, 5.43, 38.6], [0.61, 3.93, 38.5], [4.53, 9.32, 38.5], [1.76, 8.93, 37.64], [3.38, 3.54, 37.64], [2.53, 0.66, 37.1], [2.62, 6.04, 37.08], [1.18, 7.32, 37.0], [3.96, 1.92, 36.99], [0.02, 5.68, 36.53], [5.12, 0.29, 36.5], [1.55, 4.09, 36.48], [3.56, 9.54, 36.42], [5.36, 2.67, 36.01], [5.15, 8.05, 36.02], [2.37, 7.81, 35.4], [2.71, 2.45, 35.41], [1.11, 0.97, 34.86], [3.96, 6.33, 35.06], [2.78, 10.3, 34.54], [2.22, 4.95, 34.53], [5.04, 4.64, 33.88], [0.02, 10.07, 33.72], [3.43, 3.19, 33.56], [1.6, 8.68, 33.61], [4.96, 1.7, 33.49], [5.29, 7.14, 33.4], [4.0, 0.17, 32.76], [1.03, 5.37, 32.89], [2.38, 6.74, 32.76], [2.55, 1.33, 32.79], [3.21, 9.23, 32.2], [1.97, 4.06, 32.14], [4.08, 7.34, 31.63], [5.35, 5.6, 31.34], [4.71, 0.33, 31.15]], "relaxed_positions_A": [[3.34, 4.75, 7.2], [4.74, 2.06, 7.19], [5.34, 0.07, 7.91], [2.74, 2.76, 7.91], [2.06, 0.66, 8.33], [0.63, 3.36, 8.33], [3.32, 3.32, 9.87], [4.77, 0.63, 9.86], [5.38, 2.69, 10.48], [2.7, 10.77, 10.48], [2.07, 2.06, 11.09], [0.63, 4.76, 11.09], [3.31, 4.77, 12.54], [4.77, 2.08, 12.54], [0.0, 0.0, 13.16], [2.69, 2.69, 13.16], [2.08, 0.62, 13.77], [0.62, 3.31, 13.77], [3.31, 3.31, 15.23], [4.77, 0.62, 15.23], [0.0, 2.69, 15.85], [2.69, 0.0, 15.85], [2.08, 2.08, 16.47], [0.62, 4.77, 16.47], [3.31, 4.77, 17.93], [4.77, 2.08, 17.93], [0.0, 0.0, 18.54], [2.69, 2.69, 18.54], [2.08, 0.62, 19.16], [0.62, 3.31, 19.16], [3.31, 3.31, 20.62], [4.77, 0.62, 20.62], [0.0, 2.69, 21.24], [2.69, 0.0, 21.24], [2.08, 2.08, 21.86], [0.62, 4.77, 21.86], [3.31, 4.77, 23.32], [4.77, 2.08, 23.32], [0.0, 0.0, 23.93], [2.69, 2.69, 23.93], [2.08, 0.62, 24.55], [0.62, 3.31, 24.55], [3.32, 3.32, 25.99], [4.76, 0.62, 26.01], [5.38, 2.69, 26.62], [2.68, 0.0, 26.62], [2.06, 2.07, 27.23], [0.62, 4.76, 27.26], [3.35, 4.74, 28.76], [4.73, 2.06, 28.71], [5.34, 10.76, 29.34], [2.62, 2.64, 29.2], [2.0, 0.68, 29.91], [0.6, 3.27, 29.93], [3.34, 10.14, 7.2], [4.74, 7.45, 7.19], [5.34, 5.45, 7.91], [2.74, 8.15, 7.91], [2.06, 6.05, 8.33], [0.63, 8.75, 8.33], [3.32, 8.71, 9.87], [4.77, 6.02, 9.86], [5.38, 8.08, 10.48], [2.7, 5.38, 10.48], [2.07, 7.45, 11.09], [0.63, 10.15, 11.09], [3.31, 10.16, 12.54], [4.77, 7.46, 12.54], [0.0, 5.39, 13.16], [2.69, 8.08, 13.16], [2.08, 6.01, 13.77], [0.62, 8.7, 13.77], [3.31, 8.7, 15.23], [4.77, 6.01, 15.23], [0.0, 8.08, 15.85], [2.69, 5.39, 15.85], [2.08, 7.46, 16.47], [0.62, 10.16, 16.47], [3.31, 10.16, 17.93], [4.77, 7.46, 17.93], [0.0, 5.39, 18.54], [2.69, 8.08, 18.54], [2.08, 6.01, 19.16], [0.62, 8.7, 19.16], [3.31, 8.7, 20.62], [4.77, 6.01, 20.62], [0.0, 8.08, 21.24], [2.69, 5.39, 21.24], [2.08, 7.46, 21.86], [0.62, 10.16, 21.86], [3.31, 10.16, 23.32], [4.77, 7.46, 23.32], [0.0, 5.39, 23.93], [2.69, 8.08, 23.93], [2.08, 6.01, 24.55], [0.62, 8.7, 24.55], [3.32, 8.72, 26.0], [4.77, 6.01, 26.01], [0.01, 8.09, 26.64], [2.71, 5.39, 26.62], [2.08, 7.45, 27.22], [0.6, 10.17, 27.27], [3.25, 10.18, 28.75], [4.76, 7.44, 28.75], [0.07, 5.33, 29.33], [2.63, 8.09, 29.19], [2.14, 6.07, 29.84], [0.61, 8.76, 29.98], [4.93, 8.43, 53.15], [0.5, 3.22, 53.24], [0.99, 6.89, 52.57], [1.97, 5.09, 52.15], [3.18, 10.33, 52.33], [2.71, 7.61, 51.7], [2.62, 2.25, 51.56], [1.12, 3.35, 51.66], [4.07, 8.98, 51.64], [0.18, 1.84, 50.89], [5.24, 7.12, 50.9], [1.74, 0.39, 50.84], [3.53, 5.63, 50.71], [0.12, 9.66, 50.7], [5.13, 4.27, 50.67], [2.44, 4.06, 49.73], [2.9, 9.4, 49.88], [1.16, 8.05, 49.3], [4.03, 2.6, 49.5], [2.77, 6.58, 48.96], [2.39, 1.12, 48.96], [5.15, 0.88, 48.35], [0.0, 6.31, 48.32], [3.55, 10.26, 47.9], [1.6, 4.81, 47.92], [5.09, 8.7, 47.85], [0.04, 3.27, 47.87], [3.96, 7.04, 47.38], [1.16, 1.65, 47.38], [2.65, 2.89, 47.25], [2.47, 8.28, 47.25], [3.37, 5.43, 46.71], [1.75, 0.04, 46.71], [4.52, 10.43, 45.85], [0.6, 5.04, 45.85], [0.84, 8.93, 45.76], [4.27, 3.55, 45.76], [0.6, 2.06, 45.66], [4.52, 7.44, 45.66], [1.75, 7.05, 44.81], [3.37, 1.66, 44.81], [2.47, 9.6, 44.27], [2.65, 4.2, 44.27], [1.16, 5.44, 44.14], [3.96, 0.05, 44.14], [0.06, 3.81, 43.67], [5.06, 9.19, 43.68], [1.58, 2.23, 43.65], [3.54, 7.62, 43.65], [0.05, 0.76, 43.21], [5.07, 6.15, 43.21], [2.32, 5.93, 42.56], [2.8, 0.55, 42.56], [1.15, 9.87, 42.15], [3.97, 4.48, 42.15], [2.8, 8.41, 41.75], [2.32, 3.02, 41.75], [5.07, 2.81, 41.1], [0.04, 8.2, 41.1], [3.54, 1.34, 40.66], [1.57, 6.73, 40.66], [5.07, 10.54, 40.63], [0.05, 5.15, 40.63], [3.96, 8.91, 40.17], [1.16, 3.52, 40.17], [2.65, 4.75, 40.04], [2.47, 10.14, 40.04], [3.37, 7.3, 39.5], [1.75, 1.91, 39.5], [4.52, 1.52, 38.65], [0.6, 6.9, 38.65], [0.84, 0.02, 38.55], [4.27, 5.41, 38.55], [0.6, 3.92, 38.45], [4.52, 9.3, 38.45], [1.75, 8.92, 37.6], [3.37, 3.53, 37.6], [2.51, 0.62, 37.08], [2.62, 6.01, 37.06], [1.16, 7.3, 36.95], [3.95, 1.9, 36.95], [0.02, 5.65, 36.5], [5.09, 0.27, 36.46], [1.55, 4.08, 36.45], [3.54, 9.52, 36.4], [5.38, 2.65, 36.0], [5.11, 8.03, 36.0], [2.36, 7.79, 35.39], [2.7, 2.42, 35.4], [1.1, 0.94, 34.84], [3.95, 6.31, 35.03], [2.76, 10.27, 34.52], [2.23, 4.9, 34.54], [5.04, 4.63, 33.88], [0.03, 10.05, 33.7], [3.43, 3.17, 33.57], [1.61, 8.66, 33.59], [4.94, 1.68, 33.53], [5.32, 7.14, 33.41], [3.99, 0.15, 32.76], [1.06, 5.36, 32.89], [2.43, 6.72, 32.83], [2.54, 1.33, 32.83], [3.21, 9.2, 32.16], [2.02, 4.06, 32.13], [4.1, 7.31, 31.67], [5.35, 5.58, 31.37], [4.69, 0.35, 31.16]], "largest_force_eV_per_A": 0.017}, "notes_on_the_results": {"warnings": ["Lu₂WO₆'s bare levels, and so the dipole, are those of its partly filled plane, and may be far from a real surface's. So may the line-up, where the crystals hardly bond.", "Alone, the slab of Lu₂WO₆ has rearranged, moving an atom of O by 1.5 Å. Its bare levels are that slab's, and the work is measured against it."]}, "run_times": ["structure search with the learned potential PET-MAD and D3 (216 atoms): 492 s on 16 vCPUs (Intel Xeon).", "r²SCAN+rVV10 potentials and edges of a bulk crystal in our DFT code (12 atoms): 13 s on 16 vCPUs (AMD EPYC).", "HSE06 band edges of a bulk crystal in our DFT code (12 atoms): 9 s on 16 vCPUs (AMD EPYC).", "r²SCAN+rVV10 potentials and edges of a bulk crystal in our DFT code (36 atoms): 31 s on 16 vCPUs (AMD EPYC).", "HSE06 band edges of a bulk crystal in our DFT code (36 atoms): 98 s on 60 vCPUs (AMD EPYC).", "r²SCAN+rVV10 relaxation of a slab in our DFT code, 6 runs (108 to 216 atoms): 350 to 15,185 s each on 16 vCPUs (AMD EPYC).", "r²SCAN+rVV10 single point of a slab in our DFT code, 4 runs (108 to 216 atoms): 123 to 6,385 s each on 16 vCPUs (AMD EPYC, Intel Xeon).", "r²SCAN+rVV10 relaxation of a slab in our DFT code (108 atoms): 357 s on 16 vCPUs (Intel Xeon).", "r²SCAN+rVV10 single point of a slab in our DFT code (108 atoms): 47 s on 16 vCPUs (AMD EPYC)."]}